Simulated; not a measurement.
{"formula": "Ag2HfF6", "space_group": "C2/c", "property": "Bader charges", "method": {"name": "r²SCAN, with Bader's analysis of the density", "program": "our DFT code", "known_error": "In our tests on over 100 crystals, our DFT code's and VASP's mean charges of an element differed by 0.01 e in the median, and by about 0.3 e at most, in perchlorates, where our DFT code's match a calculation with all the electrons."}, "notes": ["A Bader charge is not an oxidation state: in a salt it's usually smaller, and in an alloy it also counts how the atoms share the space.", "Our own script averages the atoms' charges, and gives any maximum of the density on a bond between two like atoms of a non-metal or metalloid to those atoms.", "The values leave out spin–orbit coupling.", "The remaining notes are on the crystal's structure and ground state.", "r²SCAN puts Cu's and Ag's filled d levels too high, so such a compound's gap is typically 1 to 2 eV too narrow, and can close."], "caution": "The crystal's structure or ground state is in some doubt; see the notes after the results.", "values": {"mean_charges_e": {"Ag": 0.82, "Hf": 2.91, "F": -0.76}, "mean_basin_volumes_Å3": {"Ag": 18.2, "Hf": 9.1, "F": 11.9}}, "structure": {"cell": {"a": 6.391, "b": 10.984, "c": 6.691, "beta": 94.26}, "sites": [["Ag", "8f", 0.0076, 0.1602, 0.01], ["Hf", "4e", 0, 0.5505, 0.25], ["F", "8f", 0.0389, 0.3976, 0.0542], ["F", "8f", 0.1942, 0.2981, 0.7278], ["F", "8f", 0.2002, 0.0099, 0.6814]], "relaxed_in": "r²SCAN", "starting_structure": "a guess, made by putting other elements into another crystal's structure, and relaxing or resizing it with learned potentials"}, "ground_state": {"method": "r²SCAN", "program": "our DFT code", "energy_above_hull_meV_per_atom": 0, "magnetic_order": "none"}, "notes_on_the_results": {"notes": ["The remaining notes are on the crystal's structure and ground state.", "Learned potentials relaxed some other structures of this formula and put them higher, and DFT didn't calculate them, so one may still be lower."]}, "run_times": {"this_property": ["Our DFT code, r²SCAN single point with Bader charges (18 atoms, 180 k-points): 9 s on 16 vCPUs (AMD EPYC)."]}}